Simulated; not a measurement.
{"formula": "CaHf4(PO4)6", "space_group": "R-3", "property": "Bader charges", "method": {"name": "r²SCAN, with Bader's analysis of the density", "program": "our DFT code", "known_error": "In our tests on over 100 crystals, our DFT code's and VASP's mean charges of an element differed by 0.01 e in the median, and by about 0.3 e at most, in perchlorates, where our DFT code's match a calculation with all the electrons."}, "notes": ["A Bader charge is not an oxidation state: in a salt it's usually smaller, and in an alloy it also counts how the atoms share the space.", "Our own script averages the atoms' charges, and gives any maximum of the density on a bond between two like atoms of a non-metal or metalloid to those atoms.", "The values leave out spin–orbit coupling.", "The remaining notes are on the crystal's structure and ground state.", "The gap in r²SCAN is typically 20 to 30% too narrow, by our tests."], "values": {"mean_charges_e": {"Ca": 1.71, "Hf": 2.85, "P": 3.92, "O": -1.53}, "mean_basin_volumes_Å3": {"Ca": 13.9, "Hf": 9.9, "P": 2.7, "O": 16.9}}, "structure": {"cell": {"a": 8.798, "c": 22.595}, "sites": [["Ca", "3a", 0, 0, 0], ["Hf", "6c", 0, 0, 0.1482], ["Hf", "6c", 0, 0, 0.3602], ["P", "18f", 0.0096, 0.2923, 0.7474], ["O", "18f", 0.0064, 0.1958, 0.8043], ["O", "18f", 0.0097, 0.8282, 0.9162], ["O", "18f", 0.0438, 0.2131, 0.4088], ["O", "18f", 0.0456, 0.2099, 0.6938]], "relaxed_in": "r²SCAN", "starting_structure": "a guess, made by putting other elements into another crystal's structure, and relaxing or resizing it with learned potentials"}, "ground_state": {"method": "r²SCAN", "program": "our DFT code", "energy_above_hull_meV_per_atom": 0, "magnetic_order": "none"}, "notes_on_the_results": {"notes": ["The basins leave out 6% of the cell, where the density is under 0.001 electrons per bohr³."]}, "run_times": {"this_property": ["Our DFT code, r²SCAN single point with Bader charges (35 atoms, 98 k-points): 22 s on 16 vCPUs (AMD EPYC)."]}}